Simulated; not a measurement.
{"formula": "Ra3P2S8", "space_group": "P-3m1", "property": "orbital make-up of the electronic states", "method": {"name": "r²SCAN+rVV10, with Löwdin's projections of the states", "program": "our DFT code", "known_error": "In our tests on 61 crystals, our DFT code and VASP agreed within 0.05 eV on a centre and 1 point on a share nine times in ten, but another choice of orbitals often changes a share by 10 to 60% of itself, and typically moves a centre by 0.1 eV, or by 0.3 for an early metal's d and 0.7 for a metal's p."}, "notes": ["Our DFT code projects the states on free atoms' orbitals, made orthogonal by Löwdin's method, and our own script averages over energy, so counts and shares are approximate.", "A shell's centre is the mean energy of the middle 80% of its filled states, over all its element's atoms, and its marks are the means around their 10% and 90% points. Its count includes its share of the bonds, so a formally empty shell has one too.", "Energies are from the valence-band top, and states are counted down to −17 eV. A shell may have gaps between its marks, so its centre is a mean and needn't be a level. Weight in a distant band can pull a mark far out, and the centre too.", "The shares of the highest filled and the lowest empty state are means over any states that are degenerate with them. Those within 0.3 eV can differ, since a flatter band nearby can outweigh that state.", "The empty d shell of Ra is projected on for the shares, and not for the counts.", "The d shell of Ra is wide enough to take in part of the neighbours' states, so its weight in the filled states can be too high.", "The values leave out spin–orbit coupling.", "The remaining notes are on the crystal's structure and ground state.", "Nearly all the compounds of Ra from which the hull is built are copies of like elements' compounds, so a missing competing phase is likelier than usual.", "The gap in r²SCAN+rVV10 is typically 20 to 30% too narrow, by our tests."], "caution": "Some of these results are doubtful; see the notes after them.", "structure": {"cell": {"a": 6.723, "c": 8.872}, "sites": [["Ra", "1a", 0, 0, 0], ["Ra", "2d", "1/3", "2/3", 0.3654], ["P", "2d", "1/3", "2/3", 0.7807], ["S", "2d", "1/3", "2/3", 0.0078], ["S", "6i", 0.1706, 0.8294, 0.6928]], "relaxed_in": "r²SCAN+rVV10", "starting_structure": "a guess, made by putting other elements into another crystal's structure, with its cell estimated from like compounds, by learned potentials and a fit to DFT's volumes"}, "values": {"filled_shells": {"P 3p": {"electrons_per_atom": 2.8, "centre_eV": null, "lower_mark_eV": null, "upper_mark_eV": -4.3}, "S 3p": {"electrons_per_atom": 4.9, "centre_eV": -1.99, "lower_mark_eV": -5.6, "upper_mark_eV": -0.4}}, "shares_within_0.3_eV_of_the_valence_band_top_percent": {"S 3p": 95, "Ra 6d": 3, "the rest": 1}, "shares_within_0.3_eV_of_the_conduction_band_bottom_percent": {"S 3p": 41, "Ra 6d": 8, "P 3p": 2, "the rest": 49}, "shares_of_the_highest_filled_state_percent": {"S 3p": 99, "the rest": 1}, "shares_of_the_lowest_empty_state_percent": {"S 3p": 42, "Ra 6d": 6, "P 3p": 1, "the rest": 51}}, "ground_state": {"method": "r²SCAN+rVV10", "program": "our DFT code", "energy_above_hull_meV_per_atom": 0, "magnetic_order": "none"}, "notes_on_the_results": {"notes": ["Part of P 3p lies far down, among the s bands, which pull its lower mark down to −12.7 eV, and can pull its centre too, which comes out at −7.59 eV, so neither is given as a value.", "The rest of the states lies in shells that aren't named, such as most elements' outer s, or in no orbital, as between the atoms. At the conduction-band bottom it is so large that the named shells are a poor description. Most metals' empty p shells aren't projected on, so their neighbours' counts and shares take in part of that weight."]}, "run_times": {"this_property": ["Our DFT code, r²SCAN+rVV10 single point with density of states, 2 runs (13 atoms, 75 k-points, 700-point k-mesh for the density of states): 33 to 37 s each on 16 vCPUs (Intel Xeon).", "Of these, the runs added for the analysis of the shells (methods run: r²SCAN+rVV10) used 8.8 vCPU-minutes.", "Of these, the runs added for the analysis of the band edges (methods run: r²SCAN+rVV10) used 9.9 vCPU-minutes.", "A calculation may also rest on runs that weren't added for it."]}}